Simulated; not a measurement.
{"property": "ideal biaxial strength", "host": "InAs", "host_structure": "zinc-blende", "load": "biaxial tension in (1 1 0)", "series": ["Ideal strengths of zinc-blende InAs", "The ideal strength of zinc-blende crystals in biaxial tension in (1 1 0)"], "definition": "The crystal is stretched equally along x and y, in (1 1 0), as in a strained film. It is free along the normal, and its atoms relax. The stress is the mean of xx and yy. The x axis is along [0 0 1]. The ideal strength is the first peak of the true stress against the engineering strain, along a path that keeps the cell's periodicity and the symmetry that the load leaves. It is an upper bound for a crystal with no defects, and real ones usually fail far below it.", "method": "r²SCAN, PBEsol and RPBE each relaxed the crystal and followed its own path, in VASP 6.6.1 (a patched build), in a cell of 2 atoms with 4,096 k-points and Gaussian smearing of 0.1 eV. All values are from plane waves to 600 eV and the PAW datasets In_d_GW and As_d. Stresses were corrected for the basis's Pulay stress. An optimiser of ours relaxed whatever the load's symmetry leaves free, until what was left should change the stress by about 1% or 0.02 GPa, though a point, even the peak, can be some 6% high where the crystal is about to give way. The highest point was then nudged, within that symmetry, and relaxed again more tightly. A fall of under 2% or 0.03 GPa isn't counted as a peak. The peak is the highest calculated point, so its strain can be off by half a step, and its stress can be about 2% low. HSE06 is a single point at r²SCAN's peak, on 125 k-points. Its stress is the slope of its energy along that path, with r²SCAN's change to the finer mesh added, so it only estimates its own peak. The runs had no spin, and at the highest stress a start from parallel moments found no lower state. r²SCAN's path was tested near its highest stress, and further back if it was unstable there. The test took the phonons by finite displacements (Phonopy), at the 16 wavevectors of a supercell of 32 atoms with 32 k-points, and long waves in every direction from the elastic constants under that stress. It misses instabilities at other wavevectors, and any that has healed by that strain. Wavevectors are in the conventional cell's reciprocal vectors. Gaps are those on the k-mesh. There is no spin–orbit coupling, zero-point motion or temperature.", "known_errors": "Values of this sort haven't been checked against measurements. In a sample of cases, a finer k-mesh with less smearing moved most peaks by under 1%, but several metals' by up to 7%. Where a curve pauses, the mesh can also decide whether that pause counts as the first peak, and so change the value severalfold. Single points in a second code, our DFT code, on the same structures gave most peak stresses within 2%, and all over 1 GPa within 6%. Where PBEsol's peak was estimated in the same way as HSE06's, as a test, it missed that functional's own by 1% at the median, but by over 10% in a few cases.", "peak_stress_GPa": {"r2SCAN": 9.88, "PBEsol": 9.33, "RPBE": 7.22, "HSE06": 10.1}, "agreement": "The methods span 2.88 GPa, or 32% of their mean size.", "strain_at_the_peak_percent": {"r2SCAN": 18.0, "PBEsol": 16.0, "RPBE": 16.0}, "how_the_path_ends": {"r2SCAN, PBEsol and RPBE": "The stress passes through a smooth peak."}, "earlier_instability": "In r²SCAN no tested phonon or long wave is clearly unstable at a strain of 14.0%, where the stress is 97% of its highest.", "peak_stress_over_modulus_under_this_load_r2SCAN": 0.087, "unstrained_crystal": {"space_group": "F-43m (216)", "conventional_cell_to_which_the_indices_refer": {"r2SCAN": {"a_ang": 6.11}, "PBEsol": {"a_ang": 6.086}, "RPBE": {"a_ang": 6.255}}, "modulus_under_this_load_from_the_elastic_constants_r2SCAN_GPa": 113, "the_same_from_a_parabola_through_the_path's_first_three_points_r2SCAN_GPa": 112, "structure_r2SCAN": {"cell_ang": [[3.055, -2.16, 2.16], [3.055, 2.16, 2.16], [0.0, 0.0, 4.32]], "atoms_ang": ["In 0.000 0.000 0.000", "As 1.528 0.000 2.160"]}}, "path_r2SCAN": {"columns": ["strain_percent", "stress_GPa", "energy_meV_per_atom", "volume_change_percent", "strain_along_z_percent", "the_In–As_bond_that_stretches_most_ang", "gap_eV"], "rows": ["0.0 | 0.01 | 0.0 | 0.0 | 0.0 | 2.646 | 0.0", "0.8 | 0.89 | 1.3 | 1.1 | -0.5 | 2.659 | 0.0", "2.0 | 2.18 | 7.9 | 2.7 | -1.3 | 2.681 | 0.0", "4.0 | 4.15 | 30.8 | 5.7 | -2.3 | 2.722 | 0.0", "6.0 | 5.84 | 67.3 | 8.8 | -3.1 | 2.766 | 0.0", "8.0 | 7.21 | 115.4 | 12.2 | -3.8 | 2.814 | 0.0", "10.0 | 8.29 | 173.1 | 15.6 | -4.5 | 2.864 | 0.0", "12.0 | 9.07 | 238.6 | 19.2 | -5.0 | 2.918 | 0.0", "14.0 | 9.6 | 309.9 | 22.9 | -5.4 | 2.973 | 0.0", "16.0 | 9.83 | 385.0 | 26.8 | -5.8 | 3.035 | 0.0", "18.0 | 9.88 | 462.3 | 30.6 | -6.2 | 3.097 | 0.0", "20.0 | 9.77 | 540.3 | 34.4 | -6.6 | 3.161 | 0.0", "22.0 | 9.51 | 617.7 | 38.3 | -7.1 | 3.227 | 0.0"]}, "tests_of_stability_r2SCAN": {"columns": ["strain_percent", "lowest_phonon", "stiffness_of_the_softest_long_wave_GPa"], "rows": ["14.0 | 1.00 THz at q = (0, 0, 1) | 6.7"]}, "path_PBEsol_strain_percent_and_stress_GPa": "0.0 -0.01; 0.8 0.84; 2.0 2.06; 4.0 3.95; 6.0 5.55; 8.0 6.84; 10.0 7.88; 12.0 8.61; 14.0 9.07; 16.0 9.33; 18.0 9.03", "path_RPBE_strain_percent_and_stress_GPa": "0.0 0.0; 0.8 0.71; 2.0 1.72; 4.0 3.23; 6.0 4.49; 8.0 5.49; 10.0 6.24; 12.0 6.77; 14.0 7.1; 16.0 7.22; 18.0 7.2; 20.0 7.04", "at_the_highest_stress_r2SCAN": {"space_group": "Imm2 (44)", "stresses_xx_yy_zz_yz_xz_xy_GPa_tension_positive": [9.7, 10.1, 0.0, 0.0, 0.0, 0.0], "bonds_in_the_cell_with_their_lengths_unstrained_and_here_ang": ["2 In–As: 2.65 to 3.10", "2 In–As: 2.65 to 2.74"], "structure": {"cell_ang": [[3.605, -2.549, 2.026], [3.605, 2.549, 2.026], [0.0, 0.0, 4.051]], "atoms_ang": ["In -0.022 0.000 0.000", "As 1.825 0.000 2.026"]}}, "gaps_there_on_HSE06's_mesh_eV": {"HSE06": 0.0, "r2SCAN": 0.0}, "run_times": ["r²SCAN relaxation of the crystal, in VASP (2 atoms): 173 s on 16 vCPUs (AMD EPYC).", "r²SCAN relaxations along the path, in VASP, 2 runs (2 atoms): 799 to 1,287 s each on 16 vCPUs (AMD EPYC).", "r²SCAN single point at the peak, and a trial of moments, in VASP (2 atoms): 426 s on 16 vCPUs (AMD EPYC).", "HSE06 single point at the peak, in VASP (2 atoms): 740 s on 32 vCPUs (AMD EPYC).", "r²SCAN single point at the peak, in VASP (2 atoms): 23 s on 16 vCPUs (AMD EPYC).", "r²SCAN phonons and stiffness of the unstrained crystal, in VASP (32 atoms): 4,674 s on 32 vCPUs (AMD EPYC).", "r²SCAN phonons and stiffness of the strained crystal, in VASP (32 atoms): 6,352 s on 32 vCPUs (AMD EPYC).", "PBEsol relaxation of the crystal, in VASP (2 atoms): 38 s on 16 vCPUs (AMD EPYC).", "PBEsol relaxations along the path, in VASP (2 atoms): 795 s on 16 vCPUs (AMD EPYC).", "RPBE relaxation of the crystal, in VASP (2 atoms): 62 s on 16 vCPUs (AMD EPYC).", "RPBE relaxations along the path, in VASP (2 atoms): 914 s on 16 vCPUs (AMD EPYC)."]}